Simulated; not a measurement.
{"material": "Cmcm HfSi₂(010) on Fd-3m Ge(100)", "family": "metals on semiconductors and insulators", "design": {"substrate": "Ge", "film": "HfSi2", "fit": 1}, "method": "One abrupt interface between two stoichiometric slabs in vacuum, at 0 K, with the film strained to the substrate. Indices are on the axes of each space group's standard setting. Each crystal was relaxed beforehand in r²SCAN+rVV10 in VASP. The learned potential PET-MAD ranked its faces and endings, and with D3 chose the arrangement, and but for magnetic metals and some other magnets set the film's thinning and inner displacements and each slab's far face, which DFT holds as they are. r²SCAN+rVV10 in our DFT code (PAW, 480 eV, dipole correction) relaxed up to 6 Å on each side of the interface, and the same atoms of each slab alone, for up to three pairs of endings. The values are those of the pair with the highest work of separation less the cost of its two cuts, which is the potential's less what the bare slabs gain in DFT. That pair's bare film is then compared, by its shape, with a table, made once beforehand, of the substrates that this library's calculations relaxed for the same cut of its face. Here the most like of them lies clearly above the lowest in a cell that tiles this one, of those with no more paired anions. So the film is also started from that lowest slab, strained to fit, and relaxed and run in the same way as the search's. It ends 0.26 J/m² lower, so the work of separation, the film's bare levels and the dipole are that film's. Band edges are those of the unstrained bulk crystals in HSE06, plus any spin–orbit shift, lined up by the atoms' potentials in each slab's middle, and followed to the interface along any field there. The spin–orbit shifts of Ge are from r²SCAN in VASP.", "check_against_measurements": {"summary": "The barriers were compared with published measurements on 249 pairs, whatever face was measured and with a pair's two barriers related by its measured gap, and were 0.45 eV off for electrons and 0.53 for holes (root mean square), with the largest misses on wide gaps. Their differences between two substrates under one metal beat predicting none, though for electrons only narrowly without the gaps of over 5 eV, but those between two metals on one substrate didn't: they were 0.44 eV off against 0.38, though 70% of those measured at 0.2 eV or more had the right sign. The works were compared with those of 62 pairs, mostly from liquid drops on ceramics or glass and then raised by 28% (the median by which the solid metals' calculated surface energies exceed their liquids' measured surface tensions), and were 0.76 J/m² too high on average, most of all on nitrides, SiC and diamond, and their differences were worse than predicting none (1.04 against 0.54 J/m²). The dipole is unchecked. Where two metals' barriers were calculated to differ by 0.65 eV or more, the measured difference was typically a third of that, so a ranking of metals is the calculation's, and may not hold in real contacts. The 25 electron barriers that were calculated at 0.6 eV or less, with 1.5 eV or more for holes, were 0.5 eV too low on average. About a fifth of the library was added after this comparison: most of its magnets, ordered alloys and semimetals, every crystal of over 24 atoms, and those with Pr, Nd or a noble gas. Eleven electron barriers with those metals, seven of them Cr's, were then 0.77 eV off, or 0.43 without Cr on BN, which was 2.2 eV too low. Three more were stopped unfinished.", "properties": {"electron barrier": {"bar": "missed, with an error in a change of substrate of 0.63 eV, against a bar of 0.40 and 1.31 for predicting no change", "least_change_taken_as_resolved": "0.65 eV"}, "hole barrier": {"bar": "missed, with an error in a change of substrate of 0.80 eV, against a bar of 0.40 and 1.71 for predicting no change", "least_change_taken_as_resolved": "0.8 eV"}}, "failed": {"a barrier's change between two metals on one substrate": "an error of 0.44 eV, against a bar of 0.40 and 0.38 for predicting no change", "work of separation": "an error in a change of 1.04 J/m², against a bar of 0.45 and 0.54 for predicting no change"}}, "known_limit": "Against measurements of liquid metals on crystals with a gap, this method's works of separation did worse than predicting no change. They are those of ideal, clean faces, and can be many times the measured ones, above all on diamond, SiC and nitrides. Our DFT code often warns that a k-mesh, which is shifted off Γ, lacks the crystal's symmetry. For 107 bulk crystals with that warning, the HSE06 gaps were within 0.1 eV of VASP's. Its effect on the slabs is untested.", "warnings": ["Nothing tests how far the two crystals would react in time, or whether this interface could be grown. Other faces, endings or oxygen contents can give very different values."], "caution": "Some of these results are doubtful; see the notes after them.", "substrate": {"formula": "Ge", "space_group": "Fd-3m", "lattice_lengths_A": [5.658, 5.658, 5.658], "face": "(100)", "cells_in_the_ending": 1, "outer_planes_before_relaxing": "Ge, Ge at 1.4 Å, Ge at 2.8 Å", "hse06_gap_eV": 0.67, "r2scan_rvv10_gap_without_spin_orbit_coupling_eV": 0.44, "spin_orbit_coupling_included": true, "bare_ionisation_energy_eV": 4.55, "bare_electron_affinity_eV": 3.88}, "film": {"formula": "HfSi2", "space_group": "Cmcm", "lattice_lengths_A": [3.649, 14.542, 3.638], "face": "(010)", "cells_in_the_ending": 1, "outer_planes_before_relaxing": "Hf, Si at 0.8 Å, Si at 2.3 Å", "on_the_relaxed_bare_face": "each element's outermost atom lies at a depth of 0.0 Å for Si and 1.2 Å for Hf", "note": "The lattice lengths are the unstrained crystal's, and the bare levels the strained film's.", "bare_work_function_eV": null}, "fit": "5 cells of HfSi₂(010) on 4 of Ge(100), with [201] along [011], in 64.0 Å² and 132 atoms; the film is strained by −1.6% and −1.9% in the plane and +1.7% along its normal", "values": {"electron_barrier_eV": 0.59, "hole_barrier_eV": 0.08, "work_of_separation_J_per_m2": 1.96, "shortest_distance_across_A": 2.69, "interface_dipole_eV": null}, "standard_errors": {}, "definitions": {"electron_barrier_eV": "The substrate's conduction edge less the Fermi level.", "hole_barrier_eV": "The Fermi level less the substrate's valence edge.", "work_of_separation_J_per_m2": "The energy to part the interface into two relaxed slabs, with the film still strained.", "shortest_distance_across_A": "The shortest distance between an atom of the substrate and one of the film.", "interface_dipole_eV": "How far joining raises the film's levels against the substrate's, from where a common vacuum level puts them."}, "search": ["the learned potential PET-MAD, with D3's dispersion, relaxed 40 placings of 3 pairs of endings, and has a work of separation of 2.23 J/m² for this one, against its own bare slabs", "Ge ends, before relaxing and in one cell of its face, in Ge, Ge at 1.4 Å, Ge at 2.8 Å", "HfSi₂ ends, before relaxing and in one cell of its face, in Hf, Si at 0.8 Å, Si at 2.3 Å", "the far face of Ge, away from the interface, is capped with hydrogen, which the count of atoms includes"], "other_endings": ["with HfSi₂ ending in Si, Hf at 0.8 Å, Si₂ at 2.9 Å, the search's own cells rank 0.19 J/m² behind in the same DFT, and that pair was taken no further", "with HfSi₂ ending in Si₂, Hf at 2.1 Å, Si at 2.9 Å, the search's own cells rank 0.57 J/m² behind in the same DFT, and that pair was taken no further"], "bonding": "shortest distance across 2.69 Å (Hf–Ge, the film's atom first); contacts within 1.17 times their covalent radii and 0.7 Å of both atoms' shortest: Hf–Ge 12.5 per nm² at 2.69–3.13 Å", "structure": {"cell_A": [[8.002, 0.0, 0.0], [0.0, 8.002, 0.0], [0.0, 0.0, 50.4]], "symbols": "Ge Ge Ge Ge Ge Ge Ge Ge Ge Ge Ge Ge Ge Ge Ge Ge H H Ge Ge Ge Ge Ge Ge Ge Ge Ge Ge Ge Ge Ge Ge Ge Ge H H Ge Ge Ge Ge Ge Ge Ge Ge Ge Ge Ge Ge Ge Ge Ge Ge H H Ge Ge Ge Ge Ge Ge Ge Ge Ge Ge Ge Ge Ge Ge Ge Ge H H Si Si Hf Si Si Hf Si Si Hf Si Si Hf Si Si Hf Si Si Hf Si Si Hf Si Si Hf Si Si Hf Si Si Hf Si Si Hf Si Si Hf Si Si Hf Si Si Hf Si Si Hf Si Si Hf Si Si Hf Si Si Hf Si Si Hf Si Si Hf", "substrate_atoms": 72, "positions_from_the_learned_potential_A": [[0.01, 2.01, 7.82], [0.0, 0.01, 9.2], [2.0, 0.0, 10.61], [2.0, 2.0, 12.03], [-0.0, 2.0, 13.45], [-0.0, 4.0, 14.86], [2.0, 4.0, 16.28], [2.0, 2.0, 17.69], [0.0, 2.0, 19.11], [0.0, 0.0, 20.52], [2.0, -0.0, 21.93], [2.0, 2.0, 23.35], [0.0, 1.99, 24.7], [7.94, 0.05, 26.12], [1.86, 0.18, 27.6], [2.07, 2.19, 29.14], [1.19, 2.02, 6.88], [6.81, 2.01, 6.88], [0.01, 6.01, 7.82], [0.0, 4.01, 9.2], [2.0, 4.01, 10.61], [2.0, 6.01, 12.03], [-0.0, 6.0, 13.45], [-0.0, 8.0, 14.86], [2.0, 8.0, 16.28], [2.0, 6.0, 17.69], [0.0, 6.0, 19.11], [-0.0, 4.0, 20.52], [2.0, 4.0, 21.93], [2.0, 6.0, 23.35], [8.0, 6.0, 24.77], [0.05, 3.94, 26.12], [1.99, 4.12, 27.64], [1.23, 6.17, 28.85], [1.19, 6.02, 6.88], [6.81, 6.01, 6.88], [4.01, 2.01, 7.82], [4.0, 0.01, 9.2], [6.0, 0.0, 10.61], [6.0, 2.0, 12.03], [4.0, 2.0, 13.45], [4.0, 4.0, 14.86], [6.0, 4.0, 16.28], [6.0, 2.0, 17.69], [4.0, 2.0, 19.11], [4.0, -0.0, 20.52], [6.0, -0.0, 21.93], [6.0, 2.0, 23.35], [4.0, 1.99, 24.83], [3.95, 7.97, 26.28], [6.01, 7.87, 27.64], [5.87, 1.81, 29.13], [5.2, 2.02, 6.88], [2.81, 2.01, 6.88], [4.01, 6.01, 7.82], [4.0, 4.01, 9.2], [6.0, 4.01, 10.61], [6.0, 6.01, 12.03], [4.0, 6.0, 13.45], [4.0, 8.0, 14.86], [6.0, 8.0, 16.28], [6.0, 6.0, 17.69], [4.0, 6.0, 19.11], [4.0, 4.0, 20.52], [6.0, 4.0, 21.93], [6.0, 6.0, 23.35], [4.0, 6.0, 24.79], [4.04, 4.03, 26.27], [6.13, 3.82, 27.59], [6.76, 5.82, 28.85], [5.2, 6.02, 6.88], [2.81, 6.01, 6.88], [5.59, 2.8, 43.52], [6.4, 5.2, 43.51], [4.8, 4.39, 41.35], [7.19, 3.6, 40.64], [3.19, 3.59, 39.06], [5.59, 2.79, 38.27], [3.99, 1.99, 36.14], [4.8, 4.39, 36.14], [3.2, 3.59, 34.04], [5.61, 2.81, 33.18], [4.81, 4.41, 31.56], [7.2, 3.6, 30.9], [2.39, 1.2, 43.52], [3.19, 3.59, 43.51], [1.59, 2.79, 41.35], [3.99, 2.0, 40.64], [7.99, 1.99, 39.06], [2.39, 1.19, 38.27], [0.79, 0.39, 36.14], [1.6, 2.79, 36.14], [8.0, 1.99, 34.05], [2.38, 1.17, 33.19], [1.54, 2.79, 31.69], [3.99, 2.0, 31.09], [7.19, 7.6, 43.52], [8.0, 1.99, 43.51], [6.4, 1.19, 41.35], [0.79, 0.39, 40.64], [4.79, 0.39, 39.06], [7.19, 7.59, 38.27], [5.59, 6.79, 36.14], [6.4, 1.19, 36.14], [4.79, 0.4, 34.04], [7.21, 7.6, 33.25], [6.44, 1.2, 31.67], [0.79, 0.39, 30.9], [3.99, 6.0, 43.52], [4.79, 0.39, 43.51], [3.19, 7.6, 41.35], [5.59, 6.8, 40.64], [1.59, 6.79, 39.06], [3.99, 5.99, 38.27], [2.39, 5.19, 36.14], [3.2, 7.59, 36.14], [1.6, 6.79, 34.05], [4.0, 5.99, 33.19], [3.19, 7.58, 31.56], [5.62, 6.82, 31.08], [0.79, 4.4, 43.52], [1.59, 6.8, 43.51], [8.0, 6.0, 41.35], [2.39, 5.2, 40.64], [6.39, 5.19, 39.06], [0.79, 4.39, 38.27], [7.2, 3.59, 36.14], [8.0, 5.99, 36.14], [6.39, 5.2, 34.05], [0.78, 4.39, 33.26], [7.99, 5.99, 31.68], [2.37, 5.16, 31.08]], "relaxed_positions_A": [[0.01, 2.01, 7.82], [0.0, 0.01, 9.2], [2.0, 0.0, 10.61], [2.0, 2.0, 12.03], [0.0, 2.0, 13.45], [0.0, 4.0, 14.86], [2.0, 4.0, 16.28], [2.0, 2.0, 17.69], [0.0, 2.0, 19.11], [0.0, 0.0, 20.52], [2.0, 0.0, 21.93], [2.0, 2.0, 23.35], [0.0, 2.0, 24.7], [7.96, 0.05, 26.14], [1.91, 0.08, 27.58], [2.19, 2.04, 29.11], [1.19, 2.02, 6.88], [6.81, 2.01, 6.88], [0.01, 6.01, 7.82], [0.0, 4.01, 9.2], [2.0, 4.01, 10.61], [2.0, 6.01, 12.03], [0.0, 6.0, 13.45], [0.0, 8.0, 14.86], [2.0, 8.0, 16.28], [2.0, 6.0, 17.69], [0.0, 6.0, 19.11], [0.0, 4.0, 20.52], [2.0, 4.0, 21.93], [2.0, 6.0, 23.35], [8.0, 6.0, 24.79], [0.05, 3.94, 26.14], [1.98, 4.04, 27.68], [1.24, 6.12, 28.91], [1.19, 6.02, 6.88], [6.81, 6.01, 6.88], [4.01, 2.01, 7.82], [4.0, 0.01, 9.2], [6.0, 0.0, 10.61], [6.0, 2.0, 12.03], [4.0, 2.0, 13.45], [4.0, 4.0, 14.86], [6.0, 4.0, 16.28], [6.0, 2.0, 17.69], [4.0, 2.0, 19.11], [4.0, 0.0, 20.52], [6.0, 0.0, 21.93], [6.0, 2.0, 23.35], [4.0, 2.0, 24.83], [4.0, 7.97, 26.24], [6.02, 7.97, 27.67], [5.7, 1.96, 29.07], [5.2, 2.02, 6.88], [2.81, 2.01, 6.88], [4.01, 6.01, 7.82], [4.0, 4.01, 9.2], [6.0, 4.01, 10.61], [6.0, 6.01, 12.03], [4.0, 6.0, 13.45], [4.0, 8.0, 14.86], [6.0, 8.0, 16.28], [6.0, 6.0, 17.69], [4.0, 6.0, 19.11], [4.0, 4.0, 20.52], [6.0, 4.0, 21.93], [6.0, 6.0, 23.35], [4.0, 6.0, 24.77], [4.0, 4.03, 26.25], [6.09, 3.93, 27.58], [6.77, 5.9, 28.91], [5.2, 6.02, 6.88], [2.81, 6.01, 6.88], [5.6, 2.8, 43.66], [6.4, 5.2, 43.65], [4.8, 4.4, 41.48], [7.2, 3.6, 40.78], [3.2, 3.59, 39.2], [5.6, 2.79, 38.4], [4.0, 1.99, 36.28], [4.8, 4.39, 36.28], [3.22, 3.59, 34.17], [5.63, 2.78, 33.28], [4.8, 4.41, 31.76], [7.19, 3.62, 31.0], [2.4, 1.2, 43.66], [3.2, 3.6, 43.65], [1.6, 2.8, 41.48], [4.0, 2.0, 40.78], [8.0, 1.99, 39.2], [2.4, 1.19, 38.4], [0.8, 0.39, 36.28], [1.6, 2.79, 36.28], [8.0, 1.99, 34.18], [2.37, 1.2, 33.29], [1.54, 2.79, 31.68], [3.99, 1.99, 31.16], [7.2, 7.6, 43.66], [8.0, 2.0, 43.65], [6.4, 1.2, 41.48], [0.8, 0.4, 40.78], [4.8, 0.39, 39.2], [7.2, 7.6, 38.4], [5.6, 6.79, 36.28], [6.4, 1.19, 36.28], [4.78, 0.4, 34.17], [7.19, 7.63, 33.32], [6.45, 1.2, 31.65], [0.81, 0.37, 31.01], [4.0, 6.0, 43.66], [4.8, 0.4, 43.65], [3.2, 7.6, 41.48], [5.6, 6.8, 40.78], [1.6, 6.79, 39.2], [4.0, 6.0, 38.4], [2.4, 5.19, 36.28], [3.2, 7.59, 36.28], [1.59, 6.81, 34.16], [4.0, 5.99, 33.35], [3.2, 7.58, 31.76], [5.62, 6.82, 31.18], [0.8, 4.4, 43.66], [1.6, 6.8, 43.65], [8.0, 6.0, 41.48], [2.4, 5.2, 40.78], [6.4, 5.19, 39.2], [0.8, 4.39, 38.4], [7.2, 3.59, 36.28], [8.0, 5.99, 36.28], [6.41, 5.18, 34.16], [0.81, 4.37, 33.33], [8.0, 5.99, 31.79], [2.38, 5.16, 31.17]], "largest_force_eV_per_A": 0.051}, "notes_on_the_results": {"warnings": ["Alone, the slab of HfSi₂ has rearranged, moving an atom of Si by 1.8 Å. Its bare levels are that slab's, and the work is measured against it.", "The joined cell is the search's own, and wasn't started again from the lower bare film, so it may not be the lowest. A lower one would have a higher work, and could have another line-up and dipole.", "The comparison with measurements had each search's own bare slabs and joined cell, so it doesn't test a work that is found this way."], "why_null": "Values of bare_work_function_eV and interface_dipole_eV that aren't known to be sound are left out."}, "run_times": ["structure search with the learned potential PET-MAD and D3 (132 atoms): 240 s on 16 vCPUs (AMD EPYC).", "r²SCAN+rVV10 potentials and edges of a bulk crystal in our DFT code (2 atoms): 3 s on 16 vCPUs (AMD EPYC).", "HSE06 band edges of a bulk crystal in our DFT code (2 atoms): 4 s on 16 vCPUs (AMD EPYC).", "r²SCAN+rVV10 relaxation of a slab in our DFT code, 7 runs (60 to 132 atoms): 39 to 1,155 s each on 16 vCPUs (AMD EPYC, Intel Xeon).", "r²SCAN+rVV10 single point of a slab in our DFT code, 7 runs (60 to 132 atoms): 21 to 431 s each on 16 vCPUs (AMD EPYC, Intel Xeon).", "r²SCAN+rVV10 relaxation of the film that starts from the table's slab in our DFT code (60 atoms): 284 s on 16 vCPUs (Intel Xeon).", "r²SCAN+rVV10 single point of the film that starts from the table's slab in our DFT code (60 atoms): 62 s on 16 vCPUs (Intel Xeon).", "HSE06 band edges of Ge, at listed points and over the zone, in our DFT code (2 atoms): 8 s on 16 vCPUs (AMD EPYC)."]}